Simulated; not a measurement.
{"property": "segregation of a dopant, solute or vacancy to a planar fault", "host": "SiC", "host_structure": "4H", "fault": "triple Shockley stacking fault (5,3) on (0 0 0 1)", "guest": "interstitial H, at a charge of +1", "series": ["Interstitials at the triple Shockley stacking fault (5,3) on (0 0 0 1) in 4H-SiC"], "definition": "A segregation energy is that of the cell with the guest at a site, less that with it at the reference, 12.3 Å from the fault's middle. A negative one means that the fault binds the guest. The fault's numbers are Zhdanov's, counted towards the Si face. The cell has a uniform background of opposite charge, and no free carriers. The record is for this charge alone, which needn't be the stable one. The fault is polar: in r²SCAN an electron's potential energy steps by −0.251 eV across it, as the height rises towards the cation face. So a positive guest lies 0.251 eV higher anywhere above the fault, until free carriers screen the step. Its energies are shifted to count from the crystal on the other side, with the repeated cell's own field taken out. Every method takes r²SCAN's step, so they agree more than they otherwise would. ", "method": "r²SCAN in VASP 6.6.1, with plane waves and PAW, in a fixed periodic cell of 288 sites, in which the faults lie 30 Å apart and the guest 10.7 Å from its images. The learned potential PET-MAD, which knows no charge, relaxed 37 starts, in the empty spheres and bonds near the fault and far from it. r²SCAN relaxed every atom from 20 starts, among them the potential's lowest forms, shaken and without symmetry. It took the PAW files C, Si and H, and our own optimiser moved the atoms. Any Bader charges are critic2's, on VASP's grid, and any moments are within the PAW spheres. The plane waves had a cutoff of 500 eV, with Gaussian smearing of 0.01 eV, and energies are taken to zero width. The k-mesh was 2×2×1, shifted off Γ. Each final structure was run with and without spin, unless it had closed shells and a gap of over 0.4 eV, and the lower state kept. HSE06 and PBEsol repeated the main sites as single points on r²SCAN's structures, at 500 and 500 eV. The structures were scaled by 1.001 for PBEsol, which brings the pure host to that functional's own volume. HSE06 began from r²SCAN's spin, at the one k-point (¼, ¼, ¼) and with a coarser grid for the orbitals, and its energies add r²SCAN's change from those to its own mesh and grid. There is no spin–orbit coupling, and no vibration or temperature. Neighbours are listed out to 2.30 Å, or to 1.22 times the nearest one's distance if that is more. The clean fault's and the perfect crystal's values are from smaller cells, with their own meshes and cutoffs. VASP's warning BRMIX is harmless where it comes from starting a charged cell with neutral atoms' densities.", "known_errors": "No segregation energy has been checked against a measurement. Wider or longer cells moved ten guests' energies by 0.003 eV (3%) on average, and at most by 0.019. A search with about three times the starts, and harder shakes, changed one of 32 cases drawn at random by over 0.01 eV: an interstitial H, by 0.08. None of those guests had a lone pair. Any checks and tests that are quoted were made in another program, our DFT code, on like cells. On 33 cases in semiconductors, the two programs' segregation energies differed on average by 0.005 eV (2%) in r²SCAN and 0.004 (2%) in HSE06, and at most by 0.04 of 1.5 eV.", "doubts": ["Some of these results are doubtful; see the notes after them."], "segregation_energy_on_the_lowest_site_found_near_the_fault's_middle_eV": {"r2SCAN": 0.074, "HSE06": 0.075, "PBEsol": 0.067}, "agreement": "The methods agree on the sign. They span 0.008, or 11% of their mean size.", "sites": [{"height_ang": 0.32, "segregation_energy_eV": {"r2SCAN": 0.201}, "r2SCAN": {"neighbours_ang": "1 C at 1.113, 1 Si at 1.763, 1 Si at 2.042, 1 C at 2.063, 1 Si at 2.121", "bader_charge_e": 0.1, "gap_on_a_mesh_that_misses_the_band_edges_eV": 2.02}}, {"height_ang": -0.45, "segregation_energy_eV": {"r2SCAN": 0.18}, "r2SCAN": {"neighbours_ang": "1 C at 1.113, 1 Si at 1.811, 1 Si at 1.942, 1 C at 2.106, 1 Si at 2.146, 1 C at 2.235", "bader_charge_e": 0.1, "gap_on_a_mesh_that_misses_the_band_edges_eV": 1.99}}, {"height_ang": -2.2, "segregation_energy_eV": {"r2SCAN": 0.139, "HSE06": 0.142, "PBEsol": 0.129}, "r2SCAN": {"neighbours_ang": "1 C at 1.113, 1 Si at 1.752, 1 Si at 2.049, 1 C at 2.058, 1 Si at 2.120", "bader_charge_e": 0.1, "gap_on_a_mesh_that_misses_the_band_edges_eV": 1.99}}, {"height_ang": 3.32, "segregation_energy_eV": {"r2SCAN": 0.198}, "r2SCAN": {"neighbours_ang": "1 C at 1.111, 1 Si at 1.841, 1 Si at 1.899, 1 C at 2.133, 1 Si at 2.179, 1 C at 2.190", "bader_charge_e": 0.1, "gap_on_a_mesh_that_misses_the_band_edges_eV": 2.18}}, {"height_ang": -4.72, "segregation_energy_eV": {"r2SCAN": 0.074, "HSE06": 0.075, "PBEsol": 0.067}, "r2SCAN": {"neighbours_ang": "1 C at 1.114, 1 Si at 1.747, 1 C at 2.056, 1 Si at 2.061, 1 Si at 2.115", "bader_charge_e": 0.1, "gap_on_a_mesh_that_misses_the_band_edges_eV": 2.04}}, {"height_ang": -12.29, "role": "the reference", "stands_at_eV": 0.0, "r2SCAN": {"neighbours_ang": "1 C at 1.114, 1 Si at 1.740, 1 C at 2.046, 1 Si at 2.088, 1 Si at 2.112", "bader_charge_e": 0.0, "gap_on_a_mesh_that_misses_the_band_edges_eV": 2.4}}, {"height_ang": 12.86, "segregation_energy_eV": {"r2SCAN": 0.252}, "r2SCAN": {"neighbours_ang": "1 C at 1.115, 1 Si at 1.734, 1 C at 2.042, 1 Si at 2.099, 1 Si at 2.109", "bader_charge_e": 0.0, "gap_on_a_mesh_that_misses_the_band_edges_eV": 2.45}}, {"height_ang": -14.31, "segregation_energy_eV": {"r2SCAN": 0.005}, "r2SCAN": {"neighbours_ang": "1 C at 1.111, 1 Si at 1.842, 1 Si at 1.904, 1 C at 2.132, 1 Si at 2.173, 1 C at 2.194", "bader_charge_e": 0.1, "gap_on_a_mesh_that_misses_the_band_edges_eV": 2.44}}, {"height_ang": 14.46, "segregation_energy_eV": {"r2SCAN": 0.446}, "r2SCAN": {"neighbours_ang": "1 C at 1.112, 1 Si at 1.757, 1 Si at 1.764, 1 C at 2.226, 1 C at 2.231", "bader_charge_e": -0.1, "gap_on_a_mesh_that_misses_the_band_edges_eV": 2.46}}, {"height_ang": -14.67, "segregation_energy_eV": {"r2SCAN": 0.031}, "r2SCAN": {"neighbours_ang": "1 C at 1.106, 1 Si at 1.777, 1 Si at 1.847, 1 C at 2.153", "bader_charge_e": 0.0, "gap_on_a_mesh_that_misses_the_band_edges_eV": 2.45}}], "clean_fault_r2SCAN": {"energy_mJ_per_m2": -3.8, "expansion_along_the_normal_ang": -0.014, "volume_for_each_site_ang3": 10.31}, "perfect_crystal_r2SCAN": {"space_group": "P6_3mc (186)", "unstrained_cell_to_which_the_indices_refer": {"a_ang": 3.076, "b_ang": 3.076, "c_ang": 10.071, "alpha": 90.0, "beta": 90.0, "gamma": 120.0}, "bulk_modulus_at_fixed_shape_and_sites_GPa": 228, "unstrained_gap_on_its_own_denser_mesh_eV": 2.61}, "structures_r2SCAN": {"about": "The atoms are those nearest the guest, in Å from it, with z along the fault's normal.", "cell_ang": [[9.228, -5.328, 0.0], [0.0, 10.655, 0.0], [-1.538, -0.888, 30.199]], "at_a_height_of_-4.72_ang": ["H 0.000 0.000 0.000", "C 0.785 0.405 0.679", "Si 0.893 0.464 -1.428", "C -0.685 -0.443 -1.887", "Si -0.760 1.376 1.333", "Si 0.850 -1.412 1.326", "C -2.237 0.440 0.640", "C -0.697 -2.228 0.639", "Si -2.243 0.449 -1.259", "Si -0.691 -2.238 -1.259", "Si -2.244 -1.343 1.274", "Si 2.392 1.338 1.249", "C 0.846 2.235 -1.896", "C 2.403 -0.459 -1.897", "C -0.705 3.106 0.639", "C 2.378 -2.234 0.638", "Si -0.707 3.105 -1.254"], "at_the_reference": ["H 0.000 0.000 0.000", "C -0.759 -0.417 0.700", "Si -0.863 -0.476 -1.433", "C 0.716 0.434 -1.867", "Si 0.785 -1.382 1.354", "Si -0.822 1.400 1.351", "C 2.264 -0.450 0.658", "C 0.725 2.217 0.658", "Si 2.271 -0.460 -1.238", "Si 0.720 2.227 -1.238", "Si 2.272 1.332 1.299", "Si -2.364 -1.346 1.268", "C -0.817 -2.250 -1.875", "C -2.376 0.449 -1.876", "C 0.734 -3.115 0.656", "C -2.349 2.224 0.656", "Si 0.736 -3.117 -1.234", "Si -2.349 2.227 -1.234"]}, "notes_on_the_results": {"doubts": ["A relaxation ended before it had converged.", "The lowest is the outermost on the polar step's low side, so its energy is probably a part of that step, and would fall towards zero farther out."]}, "run_times": ["r²SCAN relaxation of the perfect crystal, in VASP (8 atoms): 614 s on 16 vCPUs (AMD EPYC).", "r²SCAN relaxation of a fault, with single points of it and of the perfect crystal, in VASP, 2 runs (24 to 48 atoms): 585 to 2,014 s each on 32 vCPUs (AMD EPYC, Intel Xeon).", "a search of a guest's sites and forms on the learned potential PET-MAD (288 atoms): 361 s on 16 vCPUs (AMD EPYC).", "r²SCAN runs of the wide cell without a guest, in VASP, 2 runs (288 atoms): 603 to 6,563 s each on 32 vCPUs (AMD EPYC, Intel Xeon).", "r²SCAN relaxation and single point of a guest at one site, in VASP, 20 runs (289 atoms): 5,246 to 21,865 s each on 32 vCPUs (AMD EPYC, Intel Xeon).", "HSE06 single points on r²SCAN's structures, in VASP, 3 runs (289 atoms): 2,206 to 3,079 s each on 32 vCPUs (AMD EPYC, Intel Xeon).", "PBEsol search for the perfect crystal's volume, in VASP (8 atoms): 41 s on 16 vCPUs (AMD EPYC).", "PBEsol single points on r²SCAN's structures, in VASP, 3 runs (289 atoms): 281 to 451 s each on 32 vCPUs (AMD EPYC, Intel Xeon)."]}